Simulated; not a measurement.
{"formula": "Mg6Si2N", "space_group": "Fm-3m", "property": "Bader charges", "method": {"name": "r²SCAN, with Bader's analysis of the density", "program": "our DFT code", "known_error": "In our tests on over 100 crystals, our DFT code's and VASP's mean charges of an element differed by 0.01 e in the median, and by about 0.3 e at most, in perchlorates, where our DFT code's match a calculation with all the electrons."}, "notes": ["A Bader charge is not an oxidation state: in a salt it's usually smaller, and in an alloy it also counts how the atoms share the space.", "Our own script averages the atoms' charges, and gives any maximum of the density on a bond between two like atoms of a non-metal or metalloid to those atoms.", "Electrons between the atoms, as in an electride, count as an atom's unless the density has a maximum there."], "caution": "Some of these results are doubtful; see the notes after them.", "values": {"mean_charges_e": {"Mg": null, "Si": -3.04, "N": -2.55}, "mean_basin_volumes_Å3": {"Mg": 6.4, "Si": 43.5, "N": 19.3}, "electrons_outside_the_atoms_per_formula_unit": null}, "structure": {"cell": {"a": 8.46}, "sites": [["Mg", "24e", 0.2465, 0, 0], ["Si", "8c", 0.25, 0.25, 0.25], ["N", "4a", 0, 0, 0]], "relaxed_in": "r²SCAN", "starting_structure": "a guess, made by putting other elements into a known structure and scaling its cell"}, "ground_state": {"method": "r²SCAN", "program": "our DFT code", "energy_above_hull_meV_per_atom": 128, "magnetic_order": "none"}, "notes_on_the_results": {"notes": ["The density has maxima away from the nuclei, whose 0.75 electrons per formula unit belong to no atom.", "Some are so faint that a small change of the density could remove them. Mg has +1.56 e with them and about +1.44 without, so its charge is not settled.", "The basins leave out 5% of the cell, where the density is under 0.001 electrons per bohr³ or belongs to no atom."]}, "run_times": {"this_property": ["Our DFT code, r²SCAN single point with Bader charges (9 atoms, 9×9×9 k-mesh): 8 s on 4 vCPUs (AMD EPYC)."]}}